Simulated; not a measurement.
{"material": "Cmcm Sr₂Ta₂O₇(010) on F-43m ZnSe(110)", "family": "junctions of semiconductors and insulators", "design": {"substrate": "ZnSe", "film": "Sr2Ta2O7", "fit": 1}, "method": "One abrupt interface between two stoichiometric slabs in vacuum, at 0 K, with the film strained to the substrate. Indices are on the axes of each space group's standard setting. Each crystal was relaxed beforehand in r²SCAN+rVV10 in VASP. The learned potential PET-MAD ranked its faces and endings, and with D3 chose the arrangement, and but for magnetic metals and some other magnets set the film's thinning and inner displacements and each slab's far face, which DFT holds as they are. r²SCAN+rVV10 in our DFT code (PAW, 480 eV, dipole correction) relaxed up to 6 Å on each side of the interface, and the same atoms of each slab alone, for up to three pairs of endings. The values are those of the pair with the highest work of separation less the cost of its two cuts, which is the potential's less what the bare slabs gain in DFT. Band edges are those of the unstrained bulk crystals in HSE06, plus any spin–orbit shift from r²SCAN in VASP, lined up by the atoms' potentials in each slab's middle, and followed to the interface along any field there.", "check_against_measurements": {"summary": "The valence offsets were compared with published measurements on 103 pairs, whatever face was measured, and the conduction offsets on 40, many of them derived from measured gaps. They were 0.91 and 0.93 eV off (root mean square). Half of the valence offsets were within 0.38 eV, but 19 missed by over 1 eV, and the worst by 3.9 eV. Sorted afterwards, those with a face that is said to be made neutral by a partly filled plane, or with a warning of a field, did no better than predicting no change, and those with a gap of over 6 eV were about 1.2 eV off. The work and the dipole are unchecked. About a fifth of the library was added after this comparison: most of its magnets, ordered alloys and semimetals, every crystal of over 24 atoms, and those with Pr, Nd or a noble gas.", "properties": {"valence offset": {"bar": "missed, with a mean error in a change of 0.92 eV, against a bar of 0.35 and 1.76 for predicting no change", "least_change_taken_as_resolved": "0.95 eV"}, "conduction offset": {"bar": "missed, with a mean error in a change of 0.70 eV, against a bar of 0.35 and 1.42 for predicting no change", "least_change_taken_as_resolved": "0.95 eV"}}}, "known_limit": "Our DFT code often warns that a k-mesh, which is shifted off Γ, lacks the crystal's symmetry. For 107 bulk crystals with that warning, the HSE06 gaps were within 0.1 eV of VASP's. Its effect on the slabs is untested.", "warnings": ["Nothing tests how far the two crystals would react in time, or whether this interface could be grown. Other faces, endings or oxygen contents can give very different values."], "substrate": {"formula": "ZnSe", "space_group": "F-43m", "lattice_lengths_A": [5.645, 5.645, 5.645], "face": "(110)", "cells_in_the_ending": 1, "outer_planes_before_relaxing": "ZnSe, ZnSe at 2.0 Å", "on_the_relaxed_bare_face": "each element's outermost atom lies at a depth of 0.0 Å for Se and 0.6 Å for Zn", "hse06_gap_eV": 2.34, "r2scan_rvv10_gap_without_spin_orbit_coupling_eV": 1.87, "spin_orbit_coupling_included": true, "bare_ionisation_energy_eV": 6.18, "bare_electron_affinity_eV": 3.84}, "film": {"formula": "Sr2Ta2O7", "space_group": "Cmcm", "lattice_lengths_A": [3.955, 27.185, 5.689], "face": "(010)", "cells_in_the_ending": 1, "outer_planes_before_relaxing": "SrO₂, TaO at 1.6 Å", "on_the_relaxed_bare_face": "each element's outermost atom lies at a depth of 0.0 Å for O, 0.5 Å for Sr and 1.2 Å for Ta", "note": "The lattice lengths are the unstrained crystal's, and the bare levels the strained film's.", "hse06_gap_eV": 4.36, "r2scan_rvv10_gap_without_spin_orbit_coupling_eV": 3.43, "spin_orbit_coupling_included": true, "bare_ionisation_energy_eV": 7.5, "bare_electron_affinity_eV": 3.15}, "fit": "1 cell of Sr₂Ta₂O₇(010) on 1 of ZnSe(110), with [100] along [1-10], in 22.5 Å² and 64 atoms; the film is strained by +0.9% and −0.8% in the plane and +0.1% along its normal", "values": {"valence_offset_eV": -2.7, "conduction_offset_eV": -0.68, "work_of_separation_J_per_m2": 0.79, "shortest_distance_across_A": 2.08, "interface_dipole_eV": -1.38, "alignment": "staggered (type II), with the lower conduction edge in Sr₂Ta₂O₇ and the higher valence edge in ZnSe"}, "standard_errors": {}, "definitions": {"valence_offset_eV": "The film's valence edge less the substrate's.", "conduction_offset_eV": "The film's conduction edge less the substrate's.", "work_of_separation_J_per_m2": "The energy to part the interface into two relaxed slabs, with the film still strained.", "shortest_distance_across_A": "The shortest distance between an atom of the substrate and one of the film.", "interface_dipole_eV": "How far joining raises the film's levels against the substrate's, from where a common vacuum level puts them."}, "search": ["the learned potential PET-MAD, with D3's dispersion, relaxed 32 placings, and has a work of separation of 0.78 J/m² for this one", "ZnSe ends, before relaxing and in one cell of its face, in ZnSe, ZnSe at 2.0 Å", "Sr₂Ta₂O₇ ends, before relaxing and in one cell of its face, in SrO₂, TaO at 1.6 Å"], "other_endings": [], "bonding": "shortest distance across 2.08 Å (O–Zn, the film's atom first); contacts within 1.17 times their covalent radii and 0.7 Å of both atoms' shortest: O–Zn 4.4 per nm² at 2.08 Å, Sr–Se 4.4 per nm² at 3.07 Å", "structure": {"cell_A": [[3.991, 0.0, 0.0], [0.0, 5.645, 0.0], [0.0, 0.0, 60.48]], "symbols": "Zn Se Zn Se Zn Se Zn Se Zn Se Zn Se Zn Se Zn Se Zn Se Zn Se Sr O O Ta O O O Ta Sr O O O O Sr Ta O O O Ta O O Sr Sr O O Ta O O O Ta Sr O O O O Sr Ta O O O Ta O O Sr", "substrate_atoms": 20, "positions_from_the_learned_potential_A": [[1.99, 3.24, 8.37], [3.99, 4.36, 7.74], [0.0, 5.63, 9.81], [2.0, 1.41, 9.91], [2.0, 2.83, 11.91], [0.0, 4.25, 11.87], [0.0, 0.0, 13.88], [2.0, 1.41, 13.88], [2.0, 2.82, 15.88], [0.0, 4.23, 15.88], [0.0, 0.0, 17.87], [2.0, 1.41, 17.87], [2.0, 2.82, 19.87], [0.0, 4.23, 19.87], [3.99, 5.63, 21.89], [1.99, 1.39, 21.83], [1.99, 2.82, 23.79], [3.99, 4.23, 23.9], [3.99, 0.15, 25.78], [1.99, 1.47, 25.78], [3.99, 0.27, 52.25], [1.99, 1.65, 52.72], [1.99, 4.53, 52.74], [1.99, 3.1, 51.61], [3.98, 3.1, 51.27], [1.99, 1.73, 49.88], [1.98, 4.49, 49.89], [2.0, 0.28, 48.66], [3.99, 3.11, 48.66], [3.98, 0.28, 48.45], [1.99, 1.7, 47.18], [1.99, 4.52, 47.17], [3.98, 3.11, 45.89], [3.98, 0.28, 45.7], [1.99, 3.11, 45.68], [1.99, 1.65, 44.46], [1.99, 4.56, 44.46], [3.98, 0.29, 43.09], [1.99, 0.28, 42.82], [1.99, 1.63, 41.53], [1.99, 4.58, 41.54], [3.98, 3.1, 41.38], [1.99, 0.28, 39.36], [3.98, 1.76, 39.2], [3.98, 4.45, 39.2], [3.98, 3.1, 37.92], [1.99, 3.11, 37.65], [3.99, 1.73, 36.28], [3.98, 4.48, 36.28], [3.98, 0.28, 35.06], [1.99, 3.11, 35.03], [1.99, 0.28, 34.85], [3.98, 1.7, 33.57], [3.99, 4.52, 33.57], [1.99, 3.13, 32.25], [1.99, 0.28, 32.13], [3.99, 3.13, 32.07], [3.98, 1.5, 31.03], [3.98, 4.44, 30.71], [1.99, 0.28, 29.46], [3.99, 0.51, 29.21], [3.99, 2.13, 28.42], [3.99, 5.0, 27.69], [1.99, 3.53, 28.09]], "relaxed_positions_A": [[1.99, 3.24, 8.37], [3.99, 4.36, 7.74], [0.0, 5.63, 9.81], [2.0, 1.41, 9.91], [2.0, 2.83, 11.91], [0.0, 4.25, 11.87], [0.0, 0.0, 13.88], [2.0, 1.41, 13.88], [2.0, 2.82, 15.88], [0.0, 4.23, 15.88], [0.0, 0.0, 17.87], [2.0, 1.41, 17.87], [2.0, 2.82, 19.87], [0.0, 4.23, 19.87], [3.99, 5.63, 21.88], [1.99, 1.39, 21.83], [1.99, 2.81, 23.8], [3.99, 4.23, 23.9], [3.99, 0.15, 25.79], [1.99, 1.47, 25.81], [3.99, 0.28, 52.28], [1.99, 1.66, 52.75], [1.99, 4.54, 52.77], [1.99, 3.11, 51.64], [3.99, 3.11, 51.3], [1.99, 1.74, 49.91], [1.99, 4.5, 49.92], [2.0, 0.29, 48.68], [3.99, 3.11, 48.69], [3.99, 0.29, 48.48], [1.99, 1.71, 47.2], [1.99, 4.52, 47.2], [3.99, 3.11, 45.92], [3.99, 0.29, 45.73], [1.99, 3.11, 45.71], [1.99, 1.66, 44.49], [1.99, 4.57, 44.49], [3.99, 0.29, 43.12], [1.99, 0.29, 42.84], [1.99, 1.63, 41.56], [1.99, 4.59, 41.57], [3.99, 3.11, 41.41], [1.99, 0.29, 39.38], [3.99, 1.77, 39.23], [3.99, 4.46, 39.23], [3.99, 3.11, 37.95], [1.99, 3.11, 37.67], [3.99, 1.74, 36.31], [3.98, 4.48, 36.31], [3.99, 0.29, 35.09], [1.99, 3.11, 35.06], [1.99, 0.29, 34.88], [3.98, 1.71, 33.6], [3.99, 4.52, 33.59], [1.99, 3.13, 32.28], [1.99, 0.28, 32.14], [3.99, 3.12, 32.09], [3.99, 1.52, 31.05], [3.99, 4.45, 30.75], [1.99, 0.28, 29.49], [3.99, 0.49, 29.23], [3.99, 2.12, 28.45], [3.99, 4.99, 27.71], [1.99, 3.49, 28.12]], "largest_force_eV_per_A": 0.029}, "run_times": ["structure search with the learned potential PET-MAD and D3 (64 atoms): 132 s on 16 vCPUs (Intel Xeon).", "r²SCAN+rVV10 potentials and edges of a bulk crystal in our DFT code, 2 runs (2 to 22 atoms): 5 to 7 s each on 16 vCPUs (AMD EPYC, Intel Xeon).", "HSE06 band edges of a bulk crystal in our DFT code (2 atoms): 6 s on 16 vCPUs (AMD EPYC).", "HSE06 band edges of a bulk crystal in our DFT code (22 atoms): 16 s on 60 vCPUs (Intel Xeon).", "r²SCAN+rVV10 relaxation of a slab in our DFT code, 3 runs (20 to 64 atoms): 28 to 224 s each on 16 vCPUs (AMD EPYC, Intel Xeon).", "r²SCAN+rVV10 single point of a slab in our DFT code, 3 runs (20 to 64 atoms): 19 to 88 s each on 16 vCPUs (AMD EPYC)."]}